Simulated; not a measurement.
{"material": "P-6m2 WN(10-12) on P4mm BaTiO₃(100)", "family": "metals on semiconductors and insulators", "design": {"substrate": "BaTiO3", "film": "WN", "fit": 1}, "method": "One abrupt interface between two stoichiometric slabs in vacuum, at 0 K, with the film strained to the substrate. Indices are on the axes of each space group's standard setting. Each crystal was relaxed beforehand in r²SCAN+rVV10 in VASP. The learned potential PET-MAD ranked its faces and endings, and with D3 chose the arrangement, and but for magnetic metals and some other magnets set the film's thinning and inner displacements and each slab's far face, which DFT holds as they are. r²SCAN+rVV10 in our DFT code (PAW, 480 eV, dipole correction) relaxed up to 6 Å on each side of the interface, and the same atoms of each slab alone, for up to three pairs of endings. The values are those of the pair with the highest work of separation less the cost of its two cuts, which is the potential's less what the bare slabs gain in DFT. Band edges are those of the unstrained bulk crystals in HSE06, plus any spin–orbit shift from r²SCAN in VASP, lined up by the atoms' potentials in each slab's middle, and followed to the interface along any field there.", "check_against_measurements": {"summary": "The barriers were compared with published measurements on 249 pairs, whatever face was measured and with a pair's two barriers related by its measured gap, and were 0.45 eV off for electrons and 0.53 for holes (root mean square), with the largest misses on wide gaps. Their differences between two substrates under one metal beat predicting none, though for electrons only narrowly without the gaps of over 5 eV, but those between two metals on one substrate didn't: they were 0.44 eV off against 0.38, though 70% of those measured at 0.2 eV or more had the right sign. The works were compared with those of 62 pairs, mostly from liquid drops on ceramics or glass and then raised by 28% (the median by which the solid metals' calculated surface energies exceed their liquids' measured surface tensions), and were 0.76 J/m² too high on average, most of all on nitrides, SiC and diamond, and their differences were worse than predicting none (1.04 against 0.54 J/m²). The dipole is unchecked. Where two metals' barriers were calculated to differ by 0.65 eV or more, the measured difference was typically a third of that, so a ranking of metals is the calculation's, and may not hold in real contacts. The 25 electron barriers that were calculated at 0.6 eV or less, with 1.5 eV or more for holes, were 0.5 eV too low on average. About a fifth of the library was added after this comparison: most of its magnets, ordered alloys and semimetals, every crystal of over 24 atoms, and those with Pr, Nd or a noble gas. Eleven electron barriers with those metals, seven of them Cr's, were then 0.77 eV off, or 0.43 without Cr on BN, which was 2.2 eV too low. Three more were stopped unfinished.", "properties": {"electron barrier": {"bar": "missed, with an error in a change of substrate of 0.63 eV, against a bar of 0.40 and 1.31 for predicting no change", "least_change_taken_as_resolved": "0.65 eV"}, "hole barrier": {"bar": "missed, with an error in a change of substrate of 0.80 eV, against a bar of 0.40 and 1.71 for predicting no change", "least_change_taken_as_resolved": "0.8 eV"}}, "failed": {"a barrier's change between two metals on one substrate": "an error of 0.44 eV, against a bar of 0.40 and 0.38 for predicting no change", "work of separation": "an error in a change of 1.04 J/m², against a bar of 0.45 and 0.54 for predicting no change"}}, "known_limit": "Against measurements of liquid metals on crystals with a gap, this method's works of separation did worse than predicting no change. They are those of ideal, clean faces, and can be many times the measured ones, above all on diamond, SiC and nitrides.", "warnings": ["Nothing tests how far the two crystals would react in time, or whether this interface could be grown. Other faces, endings or oxygen contents can give very different values."], "caution": "Some of these results are doubtful; see the notes after them.", "substrate": {"formula": "BaTiO3", "space_group": "P4mm", "lattice_lengths_A": [3.976, 3.976, 4.038], "face": "(100)", "cells_in_the_ending": 1, "outer_planes_before_relaxing": "TiO₂, BaO at 2.0 Å", "on_the_relaxed_bare_face": "each element's outermost atom lies at a depth of 0.0 Å for O, 0.1 Å for Ti and 1.9 Å for Ba", "hse06_gap_eV": 3.28, "r2scan_rvv10_gap_without_spin_orbit_coupling_eV": 2.21, "spin_orbit_coupling_included": true, "bare_ionisation_energy_eV": 7.46, "bare_electron_affinity_eV": 4.17}, "film": {"formula": "WN", "space_group": "P-6m2", "lattice_lengths_A": [2.845, 2.845, 2.888], "face": "(10-12)", "cells_in_the_ending": 1, "outer_planes_before_relaxing": "W, N at 0.8 Å, W at 1.2 Å, N at 2.1 Å", "on_the_relaxed_bare_face": "each element's outermost atom lies at a depth of 0.0 Å for W and 0.7 Å for N", "note": "The lattice lengths are the unstrained crystal's, and the bare levels the strained film's.", "bare_work_function_eV": 4.4}, "fit": "2 cells of WN(10-12) on 2 of BaTiO₃(100), with [1-210] along [011], in 32.1 Å² and 90 atoms; the film is strained by +0.2% and −1.4% in the plane and +0.8% along its normal", "values": {"electron_barrier_eV": 0.24, "hole_barrier_eV": 3.04, "work_of_separation_J_per_m2": 2.99, "shortest_distance_across_A": 1.91, "interface_dipole_eV": -0.02}, "standard_errors": {"electron_barrier_eV": 0.2, "hole_barrier_eV": 0.2, "interface_dipole_eV": 0.2}, "definitions": {"electron_barrier_eV": "The substrate's conduction edge less the Fermi level.", "hole_barrier_eV": "The Fermi level less the substrate's valence edge.", "work_of_separation_J_per_m2": "The energy to part the interface into two relaxed slabs, with the film still strained.", "shortest_distance_across_A": "The shortest distance between an atom of the substrate and one of the film.", "interface_dipole_eV": "How far joining raises the film's levels against the substrate's, from where a common vacuum level puts them.", "standard_errors": "Rough allowances for tied endings, a field in a slab, charge in r²SCAN's bands or a semimetal's gap on the k-mesh. They aren't statistical, and leave out the method's own error."}, "search": ["the learned potential PET-MAD, with D3's dispersion, relaxed 32 placings of 2 pairs of endings, and has a work of separation of 3.12 J/m² for this one", "BaTiO₃ ends, before relaxing and in one cell of its face, in TiO₂, BaO at 2.0 Å", "WN ends, before relaxing and in one cell of its face, in W, N at 0.8 Å, W at 1.2 Å, N at 2.1 Å"], "other_endings": [], "bonding": "shortest distance across 1.91 Å (W–O, the film's atom first); contacts within 1.17 times their covalent radii and 0.7 Å of both atoms' shortest: W–O 6.2 per nm² at 1.91–1.96 Å, W–Ti 3.1 per nm² at 3.23 Å", "structure": {"cell_A": [[3.976, 4.038, 0.0], [-3.976, 4.038, 0.0], [0.0, 0.0, 44.8]], "symbols": "Ba O Ti O O Ba O Ti O O Ba O Ti O O Ba O Ti O O Ba O Ti O O Ba O Ti O O Ba O Ti O O Ba O Ti O O Ba O Ti O O Ba O Ti O O N W N W N W N W N W N W N W N W N W N W N W N W N W N W N W N W N W N W N W N W", "substrate_atoms": 50, "positions_from_the_learned_potential_A": [[0.01, 0.02, 6.66], [-2.0, 6.01, 6.61], [2.0, 2.07, 8.5], [1.99, 3.97, 8.51], [-0.01, 1.98, 8.52], [0.0, 0.01, 10.56], [-1.99, 6.01, 10.55], [1.99, 2.09, 12.52], [1.99, 3.95, 12.52], [-0.0, 1.97, 12.52], [-0.0, 0.01, 14.51], [-1.99, 6.01, 14.51], [1.99, 2.09, 16.5], [1.99, 3.95, 16.5], [-0.0, 1.97, 16.5], [-0.0, 0.01, 18.49], [-1.99, 6.01, 18.49], [1.94, 2.09, 20.46], [2.0, 3.95, 20.49], [0.03, 1.97, 20.5], [0.03, 8.03, 22.45], [-1.95, 6.0, 22.47], [1.88, 2.12, 24.46], [1.97, 4.03, 24.37], [-0.0, 2.01, 24.37], [0.01, 4.06, 6.66], [1.98, 6.01, 6.61], [-1.97, 2.07, 8.5], [-1.99, 3.97, 8.51], [-0.01, 6.02, 8.52], [0.0, 4.05, 10.56], [1.99, 6.01, 10.55], [-1.99, 2.09, 12.52], [-1.99, 3.95, 12.52], [-0.0, 6.01, 12.52], [-0.0, 4.05, 14.51], [1.99, 6.01, 14.51], [-1.99, 2.09, 16.5], [-1.99, 3.95, 16.5], [-0.0, 6.01, 16.5], [-0.0, 4.05, 18.49], [1.99, 6.01, 18.49], [-2.04, 2.07, 20.41], [-1.97, 3.94, 20.47], [0.04, 6.01, 20.47], [-0.03, 4.05, 22.44], [1.97, 6.05, 22.48], [2.1, 5.9, 24.35], [-1.95, 4.01, 24.5], [0.01, 6.02, 24.5], [-2.57, 4.57, 38.19], [3.59, 4.36, 37.46], [2.14, 5.85, 37.02], [0.16, 5.83, 36.39], [0.63, 1.33, 35.83], [2.61, 5.37, 35.05], [1.14, 6.87, 34.71], [-0.85, 6.86, 33.84], [-0.36, 2.34, 33.42], [1.62, 6.39, 32.59], [0.12, 7.91, 32.17], [2.12, 3.86, 31.34], [-1.35, 3.36, 30.92], [0.62, 7.42, 30.11], [3.11, 4.9, 29.7], [1.14, 4.86, 28.81], [-2.32, 4.36, 28.52], [3.66, 4.33, 27.62], [2.2, 5.81, 27.2], [0.11, 6.01, 26.43], [-0.58, 6.59, 38.19], [1.6, 2.34, 37.46], [0.15, 3.83, 37.02], [-1.82, 3.81, 36.39], [2.62, 3.35, 35.83], [0.62, 3.35, 35.05], [-0.85, 4.85, 34.71], [-2.83, 4.84, 33.84], [1.62, 4.36, 33.42], [-0.37, 4.37, 32.59], [-1.86, 5.89, 32.17], [0.13, 1.84, 31.34], [0.64, 5.38, 30.92], [-1.37, 5.4, 30.11], [1.11, 2.88, 29.7], [-0.84, 2.85, 28.81], [-0.34, 6.37, 28.52], [1.66, 2.33, 27.62], [0.18, 3.82, 27.22], [-1.92, 3.95, 26.42]], "relaxed_positions_A": [[0.01, 0.02, 6.66], [-2.0, 6.01, 6.61], [2.0, 2.07, 8.5], [1.99, 3.97, 8.51], [-0.01, 1.98, 8.52], [0.0, 0.01, 10.56], [-1.99, 6.01, 10.55], [1.99, 2.09, 12.52], [1.99, 3.95, 12.52], [0.0, 1.97, 12.52], [0.0, 0.01, 14.51], [-1.99, 6.01, 14.51], [1.99, 2.09, 16.5], [1.99, 3.95, 16.5], [0.0, 1.97, 16.5], [0.0, 0.01, 18.49], [-1.99, 6.01, 18.49], [2.03, 2.09, 20.47], [1.98, 3.95, 20.49], [-0.03, 1.97, 20.49], [0.05, 8.04, 22.46], [-1.97, 6.01, 22.49], [1.89, 2.14, 24.45], [1.96, 4.02, 24.39], [-0.0, 2.01, 24.39], [0.01, 4.06, 6.66], [1.98, 6.01, 6.61], [-1.97, 2.07, 8.5], [-1.99, 3.97, 8.51], [-0.01, 6.02, 8.52], [0.0, 4.05, 10.56], [1.99, 6.01, 10.55], [-1.99, 2.09, 12.52], [-1.99, 3.95, 12.52], [0.0, 6.01, 12.52], [0.0, 4.05, 14.51], [1.99, 6.01, 14.51], [-1.99, 2.09, 16.5], [-1.99, 3.95, 16.5], [0.0, 6.01, 16.5], [0.0, 4.05, 18.49], [1.99, 6.01, 18.49], [-1.94, 2.08, 20.45], [-2.0, 3.95, 20.47], [-0.04, 6.01, 20.47], [-0.02, 4.06, 22.45], [1.94, 6.05, 22.45], [2.11, 5.9, 24.36], [-1.93, 4.03, 24.52], [0.0, 6.03, 24.5], [-2.65, 4.37, 38.27], [3.51, 4.17, 37.54], [2.06, 5.66, 37.1], [0.08, 5.63, 36.47], [0.55, 1.13, 35.91], [2.53, 5.18, 35.13], [1.06, 6.67, 34.79], [-0.93, 6.67, 33.92], [-0.44, 2.15, 33.5], [1.54, 6.19, 32.67], [0.04, 7.71, 32.25], [2.02, 3.67, 31.42], [-1.45, 3.2, 30.97], [0.53, 7.23, 30.17], [3.01, 4.7, 29.79], [1.05, 4.65, 28.87], [-2.43, 4.17, 28.54], [3.55, 4.11, 27.68], [2.1, 5.58, 27.31], [0.21, 5.99, 26.44], [-0.66, 6.39, 38.27], [1.52, 2.15, 37.54], [0.07, 3.64, 37.1], [-1.9, 3.61, 36.47], [2.54, 3.15, 35.91], [0.54, 3.16, 35.13], [-0.93, 4.65, 34.79], [-2.91, 4.65, 33.92], [1.54, 4.17, 33.5], [-0.45, 4.17, 32.67], [-1.94, 5.69, 32.25], [0.06, 1.66, 31.42], [0.53, 5.21, 30.97], [-1.45, 5.22, 30.17], [1.03, 2.68, 29.75], [-0.94, 2.64, 28.88], [-0.44, 6.19, 28.51], [1.54, 2.12, 27.67], [0.06, 3.6, 27.28], [-1.88, 3.9, 26.42]], "largest_force_eV_per_A": 0.069}, "notes_on_the_results": {"warnings": ["The Fermi level has reached r²SCAN's own conduction band, whose carriers hold it back, so the barriers are less sure. The edges are read just behind the relaxed atoms."]}, "run_times": ["structure search with the learned potential PET-MAD and D3 (90 atoms): 161 s on 16 vCPUs (Intel Xeon).", "r²SCAN+rVV10 potentials and edges of a bulk crystal in our DFT code (5 atoms): 7 s on 16 vCPUs (Intel Xeon).", "HSE06 band edges of a bulk crystal in our DFT code (5 atoms): 14 s on 16 vCPUs (Intel Xeon).", "r²SCAN+rVV10 relaxation of a slab in our DFT code, 4 runs (40 to 90 atoms): 43 to 752 s each on 16 vCPUs (AMD EPYC).", "r²SCAN+rVV10 single point of a slab in our DFT code, 3 runs (40 to 90 atoms): 31 to 203 s each on 16 vCPUs (AMD EPYC)."]}